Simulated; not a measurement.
{"series": "Paramagnetic pairs with Li on a site of Ga in β-Ga₂O₃, at the charge 0", "what_changes": "its partner (a small v is a vacancy)", "about": "These values are gathered from the members' own records, and the series may have further members that aren't given here. A pair of members is compared in the methods that have both. The methods disagree on it if two put it in opposite orders, each by more than any stated margin, and it's otherwise too close to tell if one is within that margin. Signs are counted likewise. A percentage is null where the mean size is within the margin. Agreement between methods doesn't show that they're right.", "quantities": [{"quantity": "the principal hyperfine coupling of ⁶⁹Ga, for the shell and along the axis where it's largest in HSE06, in MHz", "methods_and_checks": ["These are calculated by DFT in VASP, in HSE06, a dielectric-dependent PBE0, r²SCAN and PBEsol, all at HSE06's static structure, with no spin–orbit coupling. Even in the hybrids, a small isotropic part can be off by tens of per cent or more for that reason, as each record's tests on radicals show. Each cell has one k-point. For the same spin density a coupling goes as 1/S. Against measured couplings, HSE06's median error in size was 7% for nuclei other than transition-metal guests' own, which passed our check, and 39% for those, which missed it: d³ and d⁵ ions were too small, and the d⁷ and d⁸ ions of Co, Ni and Cu too large."], "members": [{"member": "Al_Ga, S = 1", "note": "on site 1 of Ga's 2 kinds (4 O at a mean 1.84 Å in the crystal) and site 2 of Ga's 2 kinds (6 O at a mean 2.00 Å in the crystal)", "HSE06": -41.5, "DD-PBE0": -41.3, "r²SCAN": -42.1, "PBEsol": -36.8}, {"member": "Be_Ga, S = 1/2", "note": "on site 1 of Ga's 2 kinds (4 O at a mean 1.84 Å in the crystal) and site 1 of Ga's 2 kinds (4 O at a mean 1.84 Å in the crystal)", "HSE06": -75.9, "DD-PBE0": -76.0, "r²SCAN": -78.7, "PBEsol": -65.8}, {"member": "Ca_Ga, S = 1/2", "note": "on site 1 of Ga's 2 kinds (4 O at a mean 1.84 Å in the crystal) and site 2 of Ga's 2 kinds (6 O at a mean 2.00 Å in the crystal)", "HSE06": -30.1, "DD-PBE0": -29.7, "r²SCAN": -38.6, "PBEsol": -32.1}, {"member": "Cl_O, S = 1/2", "note": "on site 1 of Ga's 2 kinds (4 O at a mean 1.84 Å in the crystal) and site 1 of O's 3 kinds (3 Ga at a mean 1.91 Å in the crystal)", "HSE06": -78.9, "DD-PBE0": -78.8, "r²SCAN": -80.5, "PBEsol": -67.0}, {"member": "F_O, S = 1/2", "note": "on site 1 of Ga's 2 kinds (4 O at a mean 1.84 Å in the crystal) and site 1 of O's 3 kinds (3 Ga at a mean 1.91 Å in the crystal)", "HSE06": -83.8, "DD-PBE0": -83.5, "r²SCAN": -85.1, "PBEsol": -72.6}, {"member": "Fe_Ga, S = 5/2", "note": "on site 1 of Ga's 2 kinds (4 O at a mean 1.84 Å in the crystal) and site 2 of Ga's 2 kinds (6 O at a mean 2.00 Å in the crystal)", "HSE06": -13.7, "DD-PBE0": -13.6, "r²SCAN": -14.3, "PBEsol": -14.6}, {"member": "H_i, S = 1/2", "note": "on site 1 of Ga's 2 kinds (4 O at a mean 1.84 Å in the crystal)", "HSE06": -81.3, "DD-PBE0": -81.1, "r²SCAN": -82.5, "PBEsol": -69.1}, {"member": "Hf_Ga, S = 1/2", "note": "on site 2 of Ga's 2 kinds (6 O at a mean 2.00 Å in the crystal) and site 2 of Ga's 2 kinds (6 O at a mean 2.00 Å in the crystal)", "HSE06": -89.6, "DD-PBE0": -89.1, "r²SCAN": -90.8, "PBEsol": -74.2}, {"member": "Li_i, S = 1/2", "note": "on site 1 of Ga's 2 kinds (4 O at a mean 1.84 Å in the crystal); perhaps not the lowest state", "HSE06": -81.8, "DD-PBE0": -81.7, "r²SCAN": -82.8, "PBEsol": -68.5}, {"member": "N_O, S = 1/2", "note": "on site 1 of O's 3 kinds (3 Ga at a mean 1.91 Å in the crystal) and site 2 of Ga's 2 kinds (6 O at a mean 2.00 Å in the crystal)", "HSE06": -105.0, "DD-PBE0": -106.0, "r²SCAN": -115.0, "PBEsol": -92.5}, {"member": "Si_Ga, S = 1/2", "note": "on site 1 of Ga's 2 kinds (4 O at a mean 1.84 Å in the crystal) and site 1 of Ga's 2 kinds (4 O at a mean 1.84 Å in the crystal)", "HSE06": -85.6, "DD-PBE0": -85.4, "r²SCAN": -86.2, "PBEsol": -74.3}, {"member": "Sn_Ga, S = 1/2", "note": "on site 2 of Ga's 2 kinds (6 O at a mean 2.00 Å in the crystal) and site 2 of Ga's 2 kinds (6 O at a mean 2.00 Å in the crystal)", "HSE06": -89.6, "DD-PBE0": -89.1, "r²SCAN": -90.9, "PBEsol": -74.3}, {"member": "Ti_Ga, S = 1/2", "note": "on site 1 of Ga's 2 kinds (4 O at a mean 1.84 Å in the crystal) and site 2 of Ga's 2 kinds (6 O at a mean 2.00 Å in the crystal)", "HSE06": -84.2, "DD-PBE0": -84.0, "r²SCAN": -85.8, "PBEsol": -73.6}, {"member": "Zn_Ga, S = 1/2", "note": "on site 1 of Ga's 2 kinds (4 O at a mean 1.84 Å in the crystal) and site 1 of Ga's 2 kinds (4 O at a mean 1.84 Å in the crystal)", "HSE06": -77.2, "DD-PBE0": -77.3, "r²SCAN": -79.2, "PBEsol": -68.3}, {"member": "Zr_Ga, S = 1/2", "note": "on site 1 of Ga's 2 kinds (4 O at a mean 1.84 Å in the crystal) and site 2 of Ga's 2 kinds (6 O at a mean 2.00 Å in the crystal); a small coupling of Zr is rough", "HSE06": -83.7, "DD-PBE0": -83.5, "r²SCAN": -85.3, "PBEsol": -74.2}], "agreement": {"margin": 1.0, "all methods": {"on_each_member's_sign": {"agree": 15, "disagree": 0}, "on_each_pair's_order": {"agree": 88, "disagree": 1, "too_close_to_tell": 16}}, "DD-PBE0 against HSE06": {"on_each_member's_sign": {"agree": 15, "disagree": 0}, "on_each_pair's_order": {"agree": 100, "disagree": 0, "too_close_to_tell": 5}, "mean_difference": 0.12, "mean_absolute_difference_as_percent_of_the_mean_size": 0.4, "mean_absolute_difference_in_changes_between_members_as_percent_of_their_mean_size": 1.4}, "r²SCAN against HSE06": {"on_each_member's_sign": {"agree": 15, "disagree": 0}, "on_each_pair's_order": {"agree": 97, "disagree": 0, "too_close_to_tell": 8}, "mean_difference": -2.39, "mean_absolute_difference_as_percent_of_the_mean_size": 3.3, "mean_absolute_difference_in_changes_between_members_as_percent_of_their_mean_size": 10.0}, "PBEsol against HSE06": {"on_each_member's_sign": {"agree": 15, "disagree": 0}, "on_each_pair's_order": {"agree": 89, "disagree": 1, "too_close_to_tell": 15}, "mean_difference": 9.6, "mean_absolute_difference_as_percent_of_the_mean_size": 13.6, "mean_absolute_difference_in_changes_between_members_as_percent_of_their_mean_size": 22.1}}}, {"quantity": "the principal hyperfine coupling of ¹⁷O, for the shell and along the axis where it's largest in HSE06, in MHz", "methods_and_checks": ["These are calculated by DFT in VASP, in HSE06, a dielectric-dependent PBE0, r²SCAN and PBEsol, all at HSE06's static structure, with no spin–orbit coupling. Even in the hybrids, a small isotropic part can be off by tens of per cent or more for that reason, as each record's tests on radicals show. Each cell has one k-point. For the same spin density a coupling goes as 1/S. Against measured couplings, HSE06's median error in size was 7% for nuclei other than transition-metal guests' own, which passed our check, and 39% for those, which missed it: d³ and d⁵ ions were too small, and the d⁷ and d⁸ ions of Co, Ni and Cu too large."], "members": [{"member": "Al_Ga, S = 1", "note": "on site 1 of Ga's 2 kinds (4 O at a mean 1.84 Å in the crystal) and site 2 of Ga's 2 kinds (6 O at a mean 2.00 Å in the crystal)", "HSE06": -155.0, "DD-PBE0": -158.0, "r²SCAN": -164.0, "PBEsol": -108.0}, {"member": "Be_Ga, S = 1/2", "note": "on site 1 of Ga's 2 kinds (4 O at a mean 1.84 Å in the crystal) and site 1 of Ga's 2 kinds (4 O at a mean 1.84 Å in the crystal)", "HSE06": -284.0, "DD-PBE0": -288.0, "r²SCAN": -293.0, "PBEsol": -209.0}, {"member": "Ca_Ga, S = 1/2", "note": "on site 1 of Ga's 2 kinds (4 O at a mean 1.84 Å in the crystal) and site 2 of Ga's 2 kinds (6 O at a mean 2.00 Å in the crystal)", "HSE06": -237.0, "DD-PBE0": -239.0, "r²SCAN": -253.0, "PBEsol": -184.0}, {"member": "Cl_O, S = 1/2", "note": "on site 1 of Ga's 2 kinds (4 O at a mean 1.84 Å in the crystal) and site 1 of O's 3 kinds (3 Ga at a mean 1.91 Å in the crystal)", "HSE06": -306.0, "DD-PBE0": -310.0, "r²SCAN": -324.0, "PBEsol": -202.0}, {"member": "F_O, S = 1/2", "note": "on site 1 of Ga's 2 kinds (4 O at a mean 1.84 Å in the crystal) and site 1 of O's 3 kinds (3 Ga at a mean 1.91 Å in the crystal)", "HSE06": -314.0, "DD-PBE0": -318.0, "r²SCAN": -336.0, "PBEsol": -210.0}, {"member": "Fe_Ga, S = 5/2", "note": "on site 1 of Ga's 2 kinds (4 O at a mean 1.84 Å in the crystal) and site 2 of Ga's 2 kinds (6 O at a mean 2.00 Å in the crystal)", "HSE06": -63.7, "DD-PBE0": -64.3, "r²SCAN": -70.2, "PBEsol": -43.0}, {"member": "H_i, S = 1/2", "note": "on site 1 of Ga's 2 kinds (4 O at a mean 1.84 Å in the crystal)", "HSE06": -311.0, "DD-PBE0": -315.0, "r²SCAN": -331.0, "PBEsol": -206.0}, {"member": "Hf_Ga, S = 1/2", "note": "on site 2 of Ga's 2 kinds (6 O at a mean 2.00 Å in the crystal) and site 2 of Ga's 2 kinds (6 O at a mean 2.00 Å in the crystal)", "HSE06": -315.0, "DD-PBE0": -318.0, "r²SCAN": -330.0, "PBEsol": -195.0}, {"member": "Li_i, S = 1/2", "note": "on site 1 of Ga's 2 kinds (4 O at a mean 1.84 Å in the crystal); perhaps not the lowest state", "HSE06": -314.0, "DD-PBE0": -318.0, "r²SCAN": -328.0, "PBEsol": -208.0}, {"member": "N_O, S = 1/2", "note": "on site 1 of O's 3 kinds (3 Ga at a mean 1.91 Å in the crystal) and site 2 of Ga's 2 kinds (6 O at a mean 2.00 Å in the crystal)", "HSE06": -109.0, "DD-PBE0": -109.0, "r²SCAN": -120.0, "PBEsol": -98.1}, {"member": "Si_Ga, S = 1/2", "note": "on site 1 of Ga's 2 kinds (4 O at a mean 1.84 Å in the crystal) and site 1 of Ga's 2 kinds (4 O at a mean 1.84 Å in the crystal)", "HSE06": -313.0, "DD-PBE0": -317.0, "r²SCAN": -328.0, "PBEsol": -212.0}, {"member": "Sn_Ga, S = 1/2", "note": "on site 2 of Ga's 2 kinds (6 O at a mean 2.00 Å in the crystal) and site 2 of Ga's 2 kinds (6 O at a mean 2.00 Å in the crystal)", "HSE06": -315.0, "DD-PBE0": -318.0, "r²SCAN": -331.0, "PBEsol": -195.0}, {"member": "Ti_Ga, S = 1/2", "note": "on site 1 of Ga's 2 kinds (4 O at a mean 1.84 Å in the crystal) and site 2 of Ga's 2 kinds (6 O at a mean 2.00 Å in the crystal)", "HSE06": -313.0, "DD-PBE0": -318.0, "r²SCAN": -335.0, "PBEsol": -213.0}, {"member": "Zn_Ga, S = 1/2", "note": "on site 1 of Ga's 2 kinds (4 O at a mean 1.84 Å in the crystal) and site 1 of Ga's 2 kinds (4 O at a mean 1.84 Å in the crystal)", "HSE06": -286.0, "DD-PBE0": -290.0, "r²SCAN": -296.0, "PBEsol": -214.0}, {"member": "Zr_Ga, S = 1/2", "note": "on site 1 of Ga's 2 kinds (4 O at a mean 1.84 Å in the crystal) and site 2 of Ga's 2 kinds (6 O at a mean 2.00 Å in the crystal); a small coupling of Zr is rough", "HSE06": -312.0, "DD-PBE0": -317.0, "r²SCAN": -333.0, "PBEsol": -217.0}], "agreement": {"margin": 1.0, "all methods": {"on_each_member's_sign": {"agree": 15, "disagree": 0}, "on_each_pair's_order": {"agree": 63, "disagree": 29, "too_close_to_tell": 13}}, "DD-PBE0 against HSE06": {"on_each_member's_sign": {"agree": 15, "disagree": 0}, "on_each_pair's_order": {"agree": 83, "disagree": 0, "too_close_to_tell": 22}, "mean_difference": -3.31, "mean_absolute_difference_as_percent_of_the_mean_size": 1.3, "mean_absolute_difference_in_changes_between_members_as_percent_of_their_mean_size": 1.9}, "r²SCAN against HSE06": {"on_each_member's_sign": {"agree": 15, "disagree": 0}, "on_each_pair's_order": {"agree": 82, "disagree": 7, "too_close_to_tell": 16}, "mean_difference": -15.0, "mean_absolute_difference_as_percent_of_the_mean_size": 5.7, "mean_absolute_difference_in_changes_between_members_as_percent_of_their_mean_size": 7.4}, "PBEsol against HSE06": {"on_each_member's_sign": {"agree": 15, "disagree": 0}, "on_each_pair's_order": {"agree": 65, "disagree": 23, "too_close_to_tell": 17}, "mean_difference": 82.2, "mean_absolute_difference_as_percent_of_the_mean_size": 31.2, "mean_absolute_difference_in_changes_between_members_as_percent_of_their_mean_size": 47.6}}}]}